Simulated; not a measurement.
{"formula": "Ga2GeSe4", "space_group": "Cccm", "property": "orbital make-up of the electronic states", "method": {"name": "r²SCAN, with Löwdin's projections of the states", "program": "our DFT code", "known_error": "In our tests on 61 crystals, our DFT code and VASP agreed within 0.05 eV on a centre and 1 point on a share nine times in ten, but another choice of orbitals often changes a share by 10 to 60% of itself, and typically moves a centre by 0.1 eV, or by 0.3 for an early metal's d and 0.7 for a metal's p."}, "notes": ["Our DFT code projects the states on free atoms' orbitals, made orthogonal by Löwdin's method, and our own script averages over energy, so counts and shares are approximate.", "A shell's centre is the mean energy of the middle 80% of its filled states, over all its element's atoms, and its marks are the means around their 10% and 90% points. Its count includes its share of the bonds, so a formally empty shell has one too.", "Energies are from the valence-band top, and states are counted down to −17 eV. A shell may have gaps between its marks, so its centre is a mean and needn't be a level. Weight in a distant band can pull a mark far out, and the centre too.", "The shares of the highest filled and the lowest empty state are means over any states that are degenerate with them. Those within 0.3 eV can differ, since a flatter band nearby can outweigh that state.", "The rest of the states lies in shells that aren't named, such as most elements' outer s, or in no orbital, as between the atoms.", "These states are calculated without spin–orbit coupling, which would split Se 4p.", "The remaining notes are on the crystal's structure and ground state.", "The gap in r²SCAN is typically 20 to 30% too narrow, by our tests."], "structure": {"cell": {"a": 6.282, "b": 10.39, "c": 10.378}, "sites": [["Ga", "8l", 0.002, 0.2659, 0], ["Ge", "4a", 0, 0, 0.25], ["Se", "8k", 0.25, 0.25, 0.1778], ["Se", "8l", 0.2253, 0.926, 0]], "relaxed_in": "r²SCAN", "starting_structure": "a guess, made by putting other elements into another crystal's structure, and relaxing or resizing it with learned potentials"}, "values": {"filled_shells": {"Ga 4s": {"electrons_per_atom": 1.0, "centre_eV": -6.74, "lower_mark_eV": -13.4, "upper_mark_eV": -3.5}, "Ga 4p": {"electrons_per_atom": 1.7, "centre_eV": null, "lower_mark_eV": null, "upper_mark_eV": -1.3}, "Ge 4s": {"electrons_per_atom": 2.0, "centre_eV": -6.94, "lower_mark_eV": -8.2, "upper_mark_eV": -1.5}, "Ge 4p": {"electrons_per_atom": 1.7, "centre_eV": null, "lower_mark_eV": null, "upper_mark_eV": -1.1}, "Se 4p": {"electrons_per_atom": 4.4, "centre_eV": -2.23, "lower_mark_eV": -5.5, "upper_mark_eV": -0.6}}, "shares_within_0.3_eV_of_the_valence_band_top_percent": {"Se 4p": 94, "Ga 4p": 1, "Ge 4s": 1, "Ge 4p": 1, "the rest": 2}, "shares_within_0.3_eV_of_the_conduction_band_bottom_percent": {"Ge 4p": 58, "Se 4p": 15, "Ga 4s": 11, "Ga 4p": 5, "the rest": 11}, "shares_of_the_highest_filled_state_percent": {"Se 4p": 96, "Ga 4p": 1, "Ge 4p": 1, "the rest": 2}, "shares_of_the_lowest_empty_state_percent": {"Ge 4p": 39, "Ga 4s": 29, "Se 4p": 14, "Ga 4p": 8, "the rest": 11}}, "ground_state": {"method": "r²SCAN", "program": "our DFT code", "energy_above_hull_meV_per_atom": 128, "magnetic_order": "none"}, "notes_on_the_results": {"notes": ["Part of Ga 4p lies far down, among the s bands, which pull its lower mark down to −13.0 eV, and can pull its centre too, which comes out at −5.80 eV, so neither is given as a value.", "Part of Ge 4p lies far down, among the s bands, which pull its lower mark down to −9.1 eV, and can pull its centre too, which comes out at −2.90 eV, so neither is given as a value."]}, "run_times": {"this_property": ["Our DFT code, r²SCAN single point with density of states (14 atoms, 75 k-points, 726-point k-mesh for the density of states): 35 s on 16 vCPUs (AMD EPYC)."]}}